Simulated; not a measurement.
{"material": "Im-3m W(110) on P-3m1 HfS₂(0001)", "family": "metals on semiconductors and insulators", "design": {"substrate": "HfS2", "film": "W", "fit": 1}, "method": "One abrupt interface between two stoichiometric slabs in vacuum, at 0 K, with the film strained to the substrate. Indices are on the axes of each space group's standard setting. Each crystal was relaxed beforehand in r²SCAN+rVV10 in VASP. The learned potential PET-MAD ranked its faces and endings, and with D3 chose the arrangement, and but for magnetic metals and some other magnets set the film's thinning and inner displacements and each slab's far face, which DFT holds as they are. r²SCAN+rVV10 in our DFT code (PAW, 480 eV, dipole correction) relaxed up to 6 Å on each side of the interface, and the same atoms of each slab alone, for up to three pairs of endings. The values are those of the pair with the highest work of separation less the cost of its two cuts, which is the potential's less what the bare slabs gain in DFT. Band edges are those of the unstrained bulk crystals in HSE06, plus any spin–orbit shift from r²SCAN in VASP, lined up by the atoms' potentials in each slab's middle, and followed to the interface along any field there.", "check_against_measurements": {"summary": "The barriers were compared with published measurements on 249 pairs, whatever face was measured and with a pair's two barriers related by its measured gap, and were 0.45 eV off for electrons and 0.53 for holes (root mean square), with the largest misses on wide gaps. Their differences between two substrates under one metal beat predicting none, though for electrons only narrowly without the gaps of over 5 eV, but those between two metals on one substrate didn't: they were 0.44 eV off against 0.38, though 70% of those measured at 0.2 eV or more had the right sign. The works were compared with those of 62 pairs, mostly from liquid drops on ceramics or glass and then raised by 28% (the median by which the solid metals' calculated surface energies exceed their liquids' measured surface tensions), and were 0.76 J/m² too high on average, most of all on nitrides, SiC and diamond, and their differences were worse than predicting none (1.04 against 0.54 J/m²). The dipole is unchecked. Where two metals' barriers were calculated to differ by 0.65 eV or more, the measured difference was typically a third of that, so a ranking of metals is the calculation's, and may not hold in real contacts. The 25 electron barriers that were calculated at 0.6 eV or less, with 1.5 eV or more for holes, were 0.5 eV too low on average. About a fifth of the library was added after this comparison: most of its magnets, ordered alloys and semimetals, every crystal of over 24 atoms, and those with Pr, Nd or a noble gas. Eleven electron barriers with those metals, seven of them Cr's, were then 0.77 eV off, or 0.43 without Cr on BN, which was 2.2 eV too low. Three more were stopped unfinished.", "properties": {"electron barrier": {"bar": "missed, with an error in a change of substrate of 0.63 eV, against a bar of 0.40 and 1.31 for predicting no change", "least_change_taken_as_resolved": "0.65 eV"}, "hole barrier": {"bar": "missed, with an error in a change of substrate of 0.80 eV, against a bar of 0.40 and 1.71 for predicting no change", "least_change_taken_as_resolved": "0.8 eV"}}, "failed": {"a barrier's change between two metals on one substrate": "an error of 0.44 eV, against a bar of 0.40 and 0.38 for predicting no change", "work of separation": "an error in a change of 1.04 J/m², against a bar of 0.45 and 0.54 for predicting no change"}}, "warnings": ["Nothing tests how far the two crystals would react in time, or whether this interface could be grown. Other faces, endings or oxygen contents can give very different values."], "caution": "Some of these results are doubtful; see the notes after them.", "substrate": {"formula": "HfS2", "space_group": "P-3m1", "lattice_lengths_A": [3.63, 3.63, 5.885], "face": "(0001)", "cells_in_the_ending": 1, "outer_planes_before_relaxing": "S, Hf at 1.4 Å, S at 2.9 Å", "on_the_relaxed_bare_face": "each element's outermost atom lies at a depth of 0.0 Å for S and 1.4 Å for Hf", "hse06_gap_eV": 1.85, "r2scan_rvv10_gap_without_spin_orbit_coupling_eV": 1.33, "spin_orbit_coupling_included": true, "bare_ionisation_energy_eV": 6.81, "bare_electron_affinity_eV": 4.96}, "film": {"formula": "W", "space_group": "Im-3m", "lattice_lengths_A": [3.159, 3.159, 3.159], "face": "(110)", "cells_in_the_ending": 1, "outer_planes_before_relaxing": "W, W at 2.2 Å", "note": "The lattice lengths are the unstrained crystal's, and the bare levels the strained film's.", "bare_work_function_eV": 4.94}, "fit": "8 cells of W(110) on 5 of HfS₂(0001), with [001] along [1-100], in 57.1 Å² and 108 atoms; the film is strained by +1.6% and −0.5% in the plane and −0.3% along its normal", "values": {"electron_barrier_eV": 0.19, "hole_barrier_eV": 1.66, "work_of_separation_J_per_m2": 1.55, "shortest_distance_across_A": 2.42, "interface_dipole_eV": -0.2}, "standard_errors": {"electron_barrier_eV": 0.2, "hole_barrier_eV": 0.2, "interface_dipole_eV": 0.2}, "definitions": {"electron_barrier_eV": "The substrate's conduction edge less the Fermi level.", "hole_barrier_eV": "The Fermi level less the substrate's valence edge.", "work_of_separation_J_per_m2": "The energy to part the interface into two relaxed slabs, with the film still strained.", "shortest_distance_across_A": "The shortest distance between an atom of the substrate and one of the film.", "interface_dipole_eV": "How far joining raises the film's levels against the substrate's, from where a common vacuum level puts them.", "standard_errors": "Rough allowances for tied endings, a field in a slab, charge in r²SCAN's bands or a semimetal's gap on the k-mesh. They aren't statistical, and leave out the method's own error."}, "search": ["the learned potential PET-MAD, with D3's dispersion, relaxed 32 placings, and has a work of separation of 1.67 J/m² for this one", "HfS₂ ends, before relaxing and in one cell of its face, in S, Hf at 1.4 Å, S at 2.9 Å"], "other_endings": [], "bonding": "shortest distance across 2.42 Å (W–S, the film's atom first); contacts within 1.17 times their covalent radii and 0.7 Å of both atoms' shortest: W–S 22.8 per nm² at 2.42–2.74 Å, W–Hf 7.0 per nm² at 3.01–3.18 Å", "structure": {"cell_A": [[0.0, 6.287, 0.0], [-9.075, -3.144, 0.0], [0.0, 0.0, 48.0]], "symbols": "S Hf S S Hf S S Hf S S Hf S S Hf S S Hf S S Hf S S Hf S S Hf S S Hf S S Hf S S Hf S S Hf S S Hf S S Hf S S Hf S S Hf S S Hf S S Hf S S Hf S W W W W W W W W W W W W W W W W W W W W W W W W W W W W W W W W W W W W W W W W W W W W W W W W", "substrate_atoms": 60, "positions_from_the_learned_potential_A": [[-5.45, 1.04, 7.24], [-7.27, -0.01, 8.67], [-7.26, 2.09, 10.11], [-5.44, 1.05, 13.12], [-7.26, 0.0, 14.55], [-7.26, 2.1, 15.99], [-5.44, 1.05, 19.0], [-7.26, 0.0, 20.44], [-7.26, 2.1, 21.87], [-5.65, 1.16, 25.28], [-7.12, -0.1, 26.99], [-7.83, 2.16, 27.91], [-1.82, 1.04, 7.24], [-3.64, -0.01, 8.67], [-3.63, 2.09, 10.11], [-1.81, 1.05, 13.12], [-3.63, 0.0, 14.55], [-3.63, 2.1, 15.99], [-1.81, 1.05, 19.0], [-3.63, 0.0, 20.44], [-3.63, 2.1, 21.87], [-1.81, 1.09, 24.53], [-3.58, 0.04, 25.93], [-3.32, 2.1, 27.72], [-3.63, 4.18, 7.24], [-5.45, 3.13, 8.67], [-5.45, -1.06, 10.11], [-3.63, 4.19, 13.12], [-5.44, 3.14, 14.55], [-5.44, -1.05, 15.99], [-3.63, 4.19, 19.0], [-5.44, 3.14, 20.44], [-5.44, -1.05, 21.87], [-3.84, 4.12, 24.88], [-5.56, 3.04, 26.99], [-4.86, -0.98, 27.91], [-7.26, -2.1, 7.24], [-0.01, 6.27, 8.67], [-0.0, 2.09, 10.11], [-7.26, -2.1, 13.12], [0.0, 0.0, 14.55], [-0.0, 2.1, 15.99], [-7.26, -2.1, 19.0], [0.0, 0.0, 20.44], [-0.0, 2.1, 21.87], [-7.04, -1.99, 25.29], [-0.04, 0.04, 25.93], [-0.29, 2.09, 27.71], [-0.0, 4.18, 7.24], [-1.82, 3.13, 8.67], [-1.82, 5.23, 10.11], [-0.0, 4.19, 13.12], [-1.81, 3.14, 14.55], [-1.81, 5.24, 15.99], [-0.0, 4.19, 19.0], [-1.81, 3.14, 20.44], [-1.81, 5.24, 21.87], [-8.85, 0.98, 24.87], [-1.81, 3.21, 25.88], [-1.8, 5.27, 27.38], [-1.81, 0.6, 40.76], [-1.8, 2.17, 38.62], [-1.8, 0.6, 36.4], [-1.8, 2.17, 34.17], [-1.8, 0.61, 31.93], [-1.8, 2.18, 29.74], [-8.61, 2.17, 40.76], [-8.61, -2.55, 38.62], [-8.61, 2.17, 36.4], [-8.61, -2.55, 34.17], [-8.61, 2.17, 31.94], [-8.59, -2.51, 29.72], [-4.08, -0.97, 40.76], [-4.07, 0.6, 38.62], [-4.07, -0.97, 36.4], [-4.07, 0.6, 34.17], [-4.07, -0.97, 31.94], [-4.09, 0.64, 29.72], [-1.81, 3.74, 40.76], [-1.8, 5.31, 38.62], [-1.8, 3.74, 36.4], [-1.8, 5.31, 34.18], [-1.8, 3.74, 31.94], [-1.81, 5.3, 29.8], [-8.61, -0.97, 40.76], [-8.61, 0.6, 38.62], [-8.61, -0.97, 36.4], [-8.61, 0.6, 34.17], [-8.61, -0.98, 31.95], [-8.58, 0.59, 29.73], [-6.34, 3.74, 40.76], [-6.34, -0.97, 38.62], [-6.34, 3.74, 36.4], [-6.34, -0.97, 34.18], [-6.34, 3.74, 31.97], [-6.37, -0.97, 29.79], [-4.08, 2.17, 40.76], [-4.07, 3.74, 38.62], [-4.07, 2.17, 36.4], [-4.07, 3.74, 34.17], [-4.07, 2.16, 31.95], [-4.11, 3.74, 29.73], [-6.34, 0.6, 40.76], [-6.34, 2.17, 38.62], [-6.34, 0.6, 36.4], [-6.34, 2.17, 34.18], [-6.34, 0.59, 31.97], [-6.31, 2.17, 29.79]], "relaxed_positions_A": [[-5.45, 1.04, 7.24], [-7.27, -0.01, 8.67], [-7.26, 2.09, 10.11], [-5.44, 1.05, 13.12], [-7.26, 0.0, 14.55], [-7.26, 2.1, 15.99], [-5.44, 1.05, 19.0], [-7.26, 0.0, 20.44], [-7.26, 2.1, 21.87], [-5.64, 1.17, 25.34], [-7.12, -0.09, 27.05], [-7.81, 2.17, 27.95], [-1.82, 1.04, 7.24], [-3.64, -0.01, 8.67], [-3.63, 2.09, 10.11], [-1.81, 1.05, 13.12], [-3.63, 0.0, 14.55], [-3.63, 2.1, 15.99], [-1.81, 1.05, 19.0], [-3.63, 0.0, 20.44], [-3.63, 2.1, 21.87], [-1.8, 1.04, 24.55], [-3.59, 0.04, 26.0], [-3.29, 2.12, 27.71], [-3.63, 4.18, 7.24], [-5.45, 3.13, 8.67], [-5.45, -1.06, 10.11], [-3.63, 4.19, 13.12], [-5.44, 3.14, 14.55], [-5.44, -1.05, 15.99], [-3.63, 4.19, 19.0], [-5.44, 3.14, 20.44], [-5.44, -1.05, 21.87], [-3.84, 4.15, 24.89], [-5.57, 3.05, 27.04], [-4.87, -0.98, 27.95], [-7.26, -2.1, 7.24], [-0.01, 6.27, 8.67], [-0.0, 2.09, 10.11], [-7.26, -2.1, 13.12], [0.0, 0.0, 14.55], [0.0, 2.1, 15.99], [-7.26, -2.1, 19.0], [0.0, 0.0, 20.44], [0.0, 2.1, 21.87], [-7.05, -1.97, 25.34], [-0.03, 0.05, 26.0], [-0.32, 2.13, 27.72], [-0.0, 4.18, 7.24], [-1.82, 3.13, 8.67], [-1.82, 5.23, 10.11], [0.0, 4.19, 13.12], [-1.81, 3.14, 14.55], [-1.81, 5.24, 15.99], [0.0, 4.19, 19.0], [-1.81, 3.14, 20.44], [-1.81, 5.24, 21.87], [-8.85, 1.01, 24.89], [-1.81, 3.21, 25.85], [-1.81, 5.23, 27.41], [-1.81, 0.59, 40.78], [-1.8, 2.16, 38.64], [-1.8, 0.59, 36.42], [-1.8, 2.16, 34.19], [-1.81, 0.6, 31.95], [-1.81, 2.17, 29.76], [-8.61, 2.16, 40.78], [-8.61, -2.55, 38.64], [-8.61, 2.16, 36.42], [-8.61, -2.55, 34.19], [-8.62, 2.17, 31.96], [-8.6, -2.51, 29.73], [-4.08, -0.98, 40.78], [-4.07, 0.59, 38.64], [-4.07, -0.98, 36.42], [-4.07, 0.59, 34.19], [-4.06, -0.98, 31.96], [-4.08, 0.63, 29.73], [-1.81, 3.73, 40.78], [-1.8, 5.31, 38.64], [-1.8, 3.74, 36.42], [-1.8, 5.31, 34.2], [-1.8, 3.72, 31.97], [-1.8, 5.29, 29.84], [-8.61, -0.98, 40.78], [-8.61, 0.59, 38.64], [-8.61, -0.98, 36.42], [-8.61, 0.59, 34.19], [-8.62, -0.98, 31.98], [-8.59, 0.59, 29.77], [-6.34, 3.73, 40.78], [-6.34, -0.98, 38.64], [-6.34, 3.74, 36.42], [-6.34, -0.98, 34.2], [-6.35, 3.73, 31.98], [-6.4, -0.98, 29.84], [-4.08, 2.16, 40.78], [-4.07, 3.73, 38.64], [-4.07, 2.16, 36.42], [-4.07, 3.74, 34.19], [-4.07, 2.16, 31.97], [-4.1, 3.73, 29.77], [-6.34, 0.59, 40.78], [-6.34, 2.16, 38.64], [-6.34, 0.59, 36.42], [-6.35, 2.16, 34.2], [-6.34, 0.59, 31.99], [-6.28, 2.17, 29.83]], "largest_force_eV_per_A": 0.048}, "notes_on_the_results": {"known_limit": "Against measurements of liquid metals on crystals with a gap, this method's works of separation did worse than predicting no change. They are those of ideal, clean faces, and can be many times the measured ones, above all on diamond, SiC and nitrides. ", "warnings": ["The Fermi level has reached r²SCAN's own conduction band, whose carriers hold it back, so the barriers are less sure. The edges are read just behind the relaxed atoms."]}, "run_times": ["structure search with the learned potential PET-MAD and D3 (108 atoms): 130 s on 16 vCPUs (AMD EPYC).", "r²SCAN+rVV10 potentials and edges of a bulk crystal in our DFT code (3 atoms): 5 s on 16 vCPUs (AMD EPYC).", "HSE06 band edges of a bulk crystal in our DFT code (3 atoms): 8 s on 16 vCPUs (AMD EPYC).", "r²SCAN+rVV10 relaxation of a slab in our DFT code, 3 runs (48 to 108 atoms): 33 to 749 s each on 16 vCPUs (AMD EPYC, Intel Xeon).", "r²SCAN+rVV10 single point of a slab in our DFT code, 3 runs (48 to 108 atoms): 62 to 491 s each on 16 vCPUs (AMD EPYC, Intel Xeon)."]}